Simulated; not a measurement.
{"series": "Adsorption of the methylaluminium chlorides on bare β-Si₃N₄(0001), beyond DFT", "what_changes": "the number of Cl", "about": "These values are gathered from the members' own records, and the series may have further members that aren't given here. A pair of members is compared in the methods that have both. The methods disagree on it if two put it in opposite orders, each by more than any stated margin, and it's otherwise too close to tell if one is within that margin. Signs are counted likewise. A percentage is null where the mean size is within the margin. Agreement between methods doesn't show that they're right.", "quantities": [{"quantity": "adsorption energy, in eV", "methods_and_checks": ["Plane-wave PAW DFT, with one adsorbate in a periodic slab's cell. A learned potential proposed the poses, r²SCAN+rVV10 relaxed the best, and the other functionals took its lowest structure, which they relaxed again on metals and left as it was elsewhere, so another form may be lower in them. Each value is for the lowest structure found in which the adsorbate stays whole, counted from the clean slab and the free adsorbate, and is negative for binding. A member that reacted in every start, or in effect in its lowest structure, is missing. Reactions weren't searched for and no barrier was calculated, so a member with no remark on a lower product may be only metastable too. Members can also differ in their cell, as each one's coverage shows, and unlike surfaces in their slab's thickness and in how fully they're ended. The methods beyond DFT are single points on r²SCAN+rVV10's structures. The RPA takes the whole slab and PBEsol's orbitals, and rSE adds renormalised single excitations. A CCSD(T)-corrected value is RPA+rSE's on the slab, or failing that r²SCAN+rVV10's, plus CCSD(T)'s difference from it on a capped cluster."], "members": [{"member": "AlMe3", "note": "0.7 per nm²; Al bonded to the surface's N at 1.87 Å; counted from a metastable form of the clean slab; counted from the monomer, though its vapour can be largely dimers; the search also met a lower product of a reaction, at -8.10 eV in r²SCAN+rVV10; in r²SCAN+rVV10 its class is unchecked against measurements; in CCSD(T) its class is unchecked against measurements", "CCSD(T)-corrected": -2.79, "RPA+rSE": -2.63, "RPA": -2.5, "r²SCAN+rVV10": -2.98, "rev-vdW-DF2": -2.61, "RPBE-D3": -2.38, "HSE06-D3": -3.17, "ωB97M-V": -2.86}, {"member": "AlMe2Cl", "note": "0.7 per nm²; Al bonded to the surface's N at 1.79 Å; counted from a metastable form of the clean slab; counted from the monomer, though its vapour can be largely dimers; the search also met a lower product of a reaction, at -7.14 eV in r²SCAN+rVV10; in r²SCAN+rVV10 its class is unchecked against measurements; in CCSD(T) its class is unchecked against measurements", "CCSD(T)-corrected": -4.11, "RPA+rSE": -3.93, "RPA": -3.87, "r²SCAN+rVV10": -4.18, "rev-vdW-DF2": -3.77, "RPBE-D3": -3.54, "HSE06-D3": -4.43, "ωB97M-V": -4.22}, {"member": "AlCl3", "note": "0.7 per nm²; Al bonded to the surface's N at 1.79 Å; counted from a metastable form of the clean slab; counted from the monomer, though its vapour can be largely dimers; the search also met a lower product of a reaction, at -5.77 eV in r²SCAN+rVV10; in r²SCAN+rVV10 its class is unchecked against measurements; in CCSD(T) its class is unchecked against measurements", "CCSD(T)-corrected": -4.12, "RPA+rSE": -3.97, "RPA": -3.93, "r²SCAN+rVV10": -4.21, "rev-vdW-DF2": -3.83, "RPBE-D3": -3.63, "HSE06-D3": -4.51, "ωB97M-V": -4.28}], "agreement": {"margin": 0.05, "all methods": {"on_each_member's_sign": {"agree": 3, "disagree": 0}, "on_each_pair's_order": {"agree": 2, "disagree": 0, "too_close_to_tell": 1}}, "RPA+rSE against CCSD(T)-corrected": {"on_each_member's_sign": {"agree": 3, "disagree": 0}, "on_each_pair's_order": {"agree": 2, "disagree": 0, "too_close_to_tell": 1}, "mean_difference": 0.163, "mean_absolute_difference_as_percent_of_the_mean_size": 4.4, "mean_absolute_difference_in_changes_between_members_as_percent_of_their_mean_size": 2.3}, "RPA against CCSD(T)-corrected": {"on_each_member's_sign": {"agree": 3, "disagree": 0}, "on_each_pair's_order": {"agree": 2, "disagree": 0, "too_close_to_tell": 1}, "mean_difference": 0.24, "mean_absolute_difference_as_percent_of_the_mean_size": 6.5, "mean_absolute_difference_in_changes_between_members_as_percent_of_their_mean_size": 7.5}, "r²SCAN+rVV10 against CCSD(T)-corrected": {"on_each_member's_sign": {"agree": 3, "disagree": 0}, "on_each_pair's_order": {"agree": 2, "disagree": 0, "too_close_to_tell": 1}, "mean_difference": -0.117, "mean_absolute_difference_as_percent_of_the_mean_size": 3.2, "mean_absolute_difference_in_changes_between_members_as_percent_of_their_mean_size": 9.0}, "rev-vdW-DF2 against CCSD(T)-corrected": {"on_each_member's_sign": {"agree": 3, "disagree": 0}, "on_each_pair's_order": {"agree": 2, "disagree": 0, "too_close_to_tell": 1}, "mean_difference": 0.27, "mean_absolute_difference_as_percent_of_the_mean_size": 7.4, "mean_absolute_difference_in_changes_between_members_as_percent_of_their_mean_size": 12.0}, "RPBE-D3 against CCSD(T)-corrected": {"on_each_member's_sign": {"agree": 3, "disagree": 0}, "on_each_pair's_order": {"agree": 2, "disagree": 0, "too_close_to_tell": 1}, "mean_difference": 0.49, "mean_absolute_difference_as_percent_of_the_mean_size": 13.3, "mean_absolute_difference_in_changes_between_members_as_percent_of_their_mean_size": 12.0}, "HSE06-D3 against CCSD(T)-corrected": {"on_each_member's_sign": {"agree": 3, "disagree": 0}, "on_each_pair's_order": {"agree": 2, "disagree": 0, "too_close_to_tell": 1}, "mean_difference": -0.363, "mean_absolute_difference_as_percent_of_the_mean_size": 9.9, "mean_absolute_difference_in_changes_between_members_as_percent_of_their_mean_size": 5.3}, "ωB97M-V against CCSD(T)-corrected": {"on_each_member's_sign": {"agree": 3, "disagree": 0}, "on_each_pair's_order": {"agree": 2, "disagree": 0, "too_close_to_tell": 1}, "mean_difference": -0.113, "mean_absolute_difference_as_percent_of_the_mean_size": 3.1, "mean_absolute_difference_in_changes_between_members_as_percent_of_their_mean_size": 6.8}}}]}